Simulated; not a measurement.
{"material": "amorphous Si₈₈La₆Ta₆ oxynitride with 22% N", "family": "silicate, aluminate and oxynitride glasses", "design": {"Al": 0, "Mg": 0, "Sr": 0, "La": 6, "Y": 0, "Sc": 0, "Ta": 6, "Ti": 0, "nitrogen": 22}, "nominal_atomic_percent": {"Si": 31.41, "La": 2.14, "Ta": 2.14, "O": 50.16, "N": 14.15}, "method": "One small cell of this glass, which a learned potential quenched from the melt. r²SCAN in the DFT code relaxed the atoms without spin, in a cell whose volume the potential had set, and HSE06 was run on the result. A gap lies between a cell's highest filled and lowest empty levels at Γ, so tail and defect states count. The formation energy is from the elements' crystals and O₂ and N₂ molecules, with no correction. The quench is many orders of magnitude faster than any real melt's, and the glass has no hydrogen or pores, so a deposited film may be denser or lighter. This composition may crystallise, unmix or lose nitrogen when it is really melted.", "check_against_measurements": "None of these values has been checked against measurements.", "atoms_in_the_cell": {"La": 2, "N": 11, "O": 39, "Si": 25, "Ta": 1}, "shows_crystalline_order": false, "formation_energy_ev_per_atom": -2.5, "r2scan_gap_ev": 3.353, "hse06_gap_ev": 4.378, "relaxation": {"converged": true, "steps": 8, "energy_change_ev": -0.141, "largest_force_left_ev_per_angstrom": 0.032}, "structure_from_the_learned_potential": {"cubic_cell_side_angstrom": 10.296, "positions_angstrom": {"La": [[7.721, 5.837, 0.418], [4.081, 0.337, 9.209]], "N": [[1.681, 4.464, 0.802], [6.697, 6.836, 8.724], [3.101, 3.475, 3.121], [8.623, 1.449, 8.996], [3.692, 2.995, 9.512], [1.998, 4.939, 8.126], [1.825, 7.309, 1.086], [8.652, 0.866, 1.124], [9.777, 6.043, 1.98], [9.083, 2.999, 6.365], [0.353, 9.81, 2.6]], "O": [[8.137, 8.982, 9.629], [8.817, 5.142, 4.612], [10.051, 3.643, 8.753], [0.634, 1.401, 7.569], [9.07, 1.669, 3.72], [4.498, 2.924, 5.395], [3.03, 8.549, 9.508], [0.758, 2.105, 1.986], [6.965, 9.177, 4.784], [8.142, 3.597, 0.683], [7.997, 8.439, 7.081], [6.864, 6.781, 2.219], [6.142, 4.29, 8.947], [1.967, 8.582, 4.631], [4.46, 8.888, 5.73], [2.746, 4.947, 5.508], [0.679, 4.161, 3.454], [0.012, 6.06, 9.656], [4.645, 5.713, 3.108], [0.725, 0.449, 5.04], [5.745, 3.128, 3.186], [2.519, 10.108, 6.798], [5.168, 4.251, 1.062], [6.187, 2.009, 10.242], [4.621, 5.601, 7.219], [7.168, 5.068, 6.659], [2.626, 7.292, 6.787], [8.639, 0.425, 6.054], [2.89, 0.137, 1.023], [5.857, 9.518, 8.443], [4.621, 7.51, 1.055], [5.094, 0.629, 4.117], [9.779, 5.565, 7.03], [2.084, 2.4, 5.644], [5.0, 8.376, 3.328], [6.942, 2.136, 5.214], [9.563, 8.573, 4.875], [3.579, 5.816, 9.826], [0.277, 9.822, 9.953]], "Si": [[9.006, 0.024, 9.926], [6.12, 5.541, 7.846], [1.603, 3.48, 2.233], [3.023, 5.702, 6.936], [5.555, 2.156, 4.459], [4.629, 4.158, 2.597], [0.762, 5.968, 0.868], [9.815, 1.082, 2.377], [9.619, 2.322, 7.906], [0.33, 5.102, 8.338], [8.667, 4.681, 6.205], [8.283, 9.187, 5.707], [5.322, 7.076, 2.454], [8.503, 1.817, 5.249], [7.87, 2.125, 0.163], [5.404, 9.367, 4.502], [2.742, 4.397, 9.637], [5.257, 3.369, 9.976], [0.567, 9.342, 4.241], [3.316, 7.267, 0.151], [9.787, 5.207, 3.359], [7.068, 8.454, 8.446], [1.52, 1.05, 6.285], [3.041, 3.472, 4.905], [2.882, 8.674, 5.994]], "Ta": [[1.488, 9.296, 1.004]]}}, "structure_relaxed_by_dft": {"cubic_cell_side_angstrom": 10.296, "positions_angstrom": {"La": [[7.717, 5.858, 0.413], [4.187, 0.309, 9.275]], "N": [[1.685, 4.475, 0.804], [6.672, 6.858, 8.719], [3.076, 3.472, 3.126], [8.624, 1.447, 9.009], [3.724, 3.008, 9.502], [1.988, 4.927, 8.144], [1.87, 7.322, 1.06], [8.631, 0.861, 1.132], [9.805, 6.113, 2.006], [9.076, 3.002, 6.357], [0.368, 9.83, 2.598]], "O": [[8.174, 8.965, 9.62], [8.827, 5.175, 4.62], [10.011, 3.643, 8.755], [0.624, 1.403, 7.59], [9.07, 1.697, 3.712], [4.496, 2.927, 5.381], [3.085, 8.561, 9.507], [0.755, 2.1, 1.953], [6.932, 9.165, 4.79], [8.176, 3.608, 0.714], [8.033, 8.424, 7.065], [6.881, 6.751, 2.272], [6.192, 4.315, 8.972], [1.923, 8.567, 4.629], [4.431, 8.877, 5.723], [2.733, 4.92, 5.523], [0.624, 4.132, 3.439], [10.288, 6.047, 9.682], [4.607, 5.712, 3.082], [0.671, 0.44, 5.062], [5.711, 3.099, 3.141], [2.484, 10.085, 6.785], [5.173, 4.284, 1.057], [6.2, 2.025, 10.239], [4.611, 5.563, 7.226], [7.161, 5.058, 6.656], [2.624, 7.269, 6.779], [8.604, 0.429, 6.049], [2.923, 0.113, 1.056], [5.925, 9.554, 8.415], [4.697, 7.497, 1.022], [5.065, 0.619, 4.124], [9.76, 5.571, 7.058], [2.084, 2.38, 5.657], [4.96, 8.367, 3.312], [6.932, 2.144, 5.17], [9.523, 8.585, 4.833], [3.611, 5.809, 9.817], [0.305, 9.865, 9.985]], "Si": [[9.019, 0.022, 9.936], [6.121, 5.548, 7.853], [1.585, 3.48, 2.231], [3.018, 5.681, 6.946], [5.539, 2.144, 4.429], [4.615, 4.163, 2.58], [0.781, 5.994, 0.883], [9.808, 1.088, 2.373], [9.599, 2.322, 7.906], [0.317, 5.093, 8.358], [8.666, 4.692, 6.21], [8.264, 9.184, 5.692], [5.34, 7.057, 2.452], [8.491, 1.819, 5.238], [7.884, 2.151, 0.182], [5.37, 9.355, 4.488], [2.767, 4.396, 9.653], [5.28, 3.392, 9.979], [0.54, 9.353, 4.238], [3.371, 7.271, 0.138], [9.775, 5.224, 3.35], [7.102, 8.45, 8.427], [1.497, 1.028, 6.293], [3.031, 3.45, 4.907], [2.857, 8.655, 5.982]], "Ta": [[1.514, 9.298, 1.013]]}}, "run_times": ["a learned potential's quench at 7 K/ps in LAMMPS, 4 melts to a run, 4 runs (398 to 403 atoms): 4,111 to 5,719 s each on 4 vCPUs (AMD EPYC).", "a learned potential's quench of 6 small cells in LAMMPS (79 atoms): 276 s on 4 vCPUs (AMD EPYC).", "r²SCAN relaxation, 6 runs (78 to 81 atoms): 21 to 45 s each on 16 vCPUs (AMD EPYC).", "r²SCAN single point, 6 runs (78 to 81 atoms): 6 to 11 s each on 16 vCPUs (AMD EPYC, Intel Xeon).", "HSE06 single point, 6 runs (78 to 81 atoms): 13 to 24 s each on 16 vCPUs (AMD EPYC)."]}